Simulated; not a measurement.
{"reaction": "MoCl4 + N2H4 → Mo(NH2)2Cl4", "what": "Oxidative addition in the gas: the metal inserts into the N–NH2 bond of N2H4.", "about": "One reaction of two uncharged molecules in the gas. The first is a precursor for atomic layer or chemical vapour deposition, a fragment of one or the product of its earlier exchanges, and the other a co-reactant, etchant, by-product or radical that it may meet. Such reactions run where doses overlap, and are only analogues of those on a surface. The reaction was listed by rule, so the same pair may react faster in another way, and its molecules may never have been made. Each is taken as a monomer, though some, such as BH3 and many of Al's, dimerise. Formulas show which atoms are joined, and no multiple bonds.", "method": {"program": "PySCF 2.15.1, in Gaussian basis sets with density fitting. Elements beyond Kr have scalar-relativistic core potentials, and lighter ones no relativity.", "search": "The learned potential OrbMol-v2 searched each molecule's shapes, conformers and spins. It sought the path from random guesses with the bonds half made, and by drawing the free molecules together, and followed each saddle down on both sides. Isomers of one complex are taken to interconvert freely.", "structures": "The lowest few forms of each molecule and the lowest path's saddles were relaxed in ωB97X-D3(BJ), in def2-TZVP with def2-SVP on C and H. So were that path's intermediates, and the reactants' complex and the deepest one where the potential binds them by over 34 kJ/mol, in one whole spin. That functional also gave the harmonic vibrations (by finite differences), the dipoles, the Mayer bond orders and the Hirshfeld charges, whose free atoms are spherical, spin-restricted Hartree–Fock ones.", "energies": "Single points on those structures in def2-TZVPD, with no counterpoise correction. ωB97M-V is the main method, and each molecule has the spin that is lowest in it. Open shells are unrestricted, and so is a singlet saddle, pair's complex or molecule with a partly filled d shell, where ωB97X-D3(BJ) finds that lower. Those states were tested for stability only in that functional, from which the others start. The d⁰ molecules of Cr, Ru and Os were tested too, unless a doubt says otherwise, but are taken as open shells only where all four functionals prefer that by 8 kJ/mol or more, since exact exchange favours it. Other singlet molecules are restricted and untested. r²SCAN has no exact exchange, and usually puts barriers too low. Spin–orbit coupling is left out, but for the levels of free O, OH and halogen atoms, which are from separate first-order PBE0 runs in our DFT code.", "CCSD(T)": "On restricted Hartree–Fock orbitals with a frozen core, in def2-TZVPP, plus MP2's change on going to def2-QZVPP. It isn't extrapolated to a complete basis. Transition metals' outer s and p shells, and the d shells of Ga to Br and In to I, are correlated in these valence bases with no counterpoise correction, which overbinds their saddles and complexes (by up to 26 kJ/mol, or 39%, in a few tests in MP2).", "thermal_terms": "Ideal gases at 1 bar, of rigid rotors with unscaled harmonic vibrations, each in one conformer. The entropy of modes under about 100 cm⁻¹ is damped by Grimme's formula. All the methods share these terms.", "rates": "Transition-state theory from the free reactants over each saddle, with Eckart's tunnelling. That is in series with their meeting, as hard spheres 5 Å across, and with the products' parting, by detailed balance with such a meeting (or for a single product, with its falling apart at kT/h). They're forward rates, in the limit of high pressure, with any complex in a steady state. An error of 10 kJ/mol changes one eightfold at 300 °C. The shared entropies' error can be tenfold too, and isn't in the spread."}, "known_errors": ["Against measurements on small molecules, ωB97M-V missed three of our five marks. Its reaction enthalpies are off by 7 kJ/mol on average (8%) in 27 cases with no transition metal, which passed, and by 20 (24%) in 14 with one, which missed. Its 16 rates of abstraction are off threefold on average, which passed. Its 12 other rates are off twentyfold, and their changes between like cases by 106%, which missed. The worst are its only two of transition metals: Ti(NMe2)4 with NH3 is ten million times too slow, for no known reason, and Fe(CO)4 with H2, which changes spin, 20,000 times too fast. Its 20 activation energies are off by 7 kJ/mol (42%), which missed. In that order CCSD(T), which lacks that Ti case, is off by 6%, 16%, elevenfold, eightfold and 21%. Four more cases have no calculated rate. Nearly all the rates are of silanes and germanes, and none is of Mo, W, Ru, Rh or Ir, nor of an exchange between centres, a silylation, an addition to an oxo or a transfer of O.", "In 47 random cases with a rate, most of them small, a separate search from other random starts gave one over ten times higher in 1 (2%), by 300,000 times, and over ten times lower in 2.", "DFT refines only the potential's lowest saddle for a stage, unless that fails. "], "molecules": {"MoCl4": {"spin": "triplet", "other_spins_over_it_kJ_mol": {"singlet, as one determinant that mixes spins (⟨S²⟩ is 1.00 in ωB97M-V), so the pure spin's gap can be twice this": {"ωB97M-V": 33.9, "PW6B95-D3(BJ)": 32.3, "PBE0-D3(BJ)": 35.2, "r²SCAN-D4": 42.2}}, "charges_e": ["Mo +0.61"], "dipole_D": 0.01, "symmetry_number": 12}, "N2H4": {"spin": "singlet", "reacting_bonds": ["N–N 1.42 Å, order 1.08"], "charges_e": ["N -0.23"], "dipole_D": 2.04, "symmetry_number": 2}, "Mo(NH2)2Cl4": {"spin": "singlet", "reacting_bonds": ["Mo–N 1.94 Å, order 1.33"], "charges_e": ["Mo +0.75"], "dipole_D": 0.02, "symmetry_number": 4}}, "the_parted_bond_in_the_product": "N–N 3.88 Å, order 0.09", "reaction_enthalpy_at_298_K_kJ_mol": {"ωB97M-V": -40.3, "PW6B95-D3(BJ)": -73.1, "PBE0-D3(BJ)": -69.6, "r²SCAN-D4": -129.0, "CCSD(T)": -110.9, "range": "88.7 kJ/mol, 105% of their mean size", "signs": "agree"}, "of_which_zero_point_kJ_mol": 1.1, "reaction_entropy_at_298_K_J_mol_K": -187.5, "ωB97M-V_reaction_free_energy_at_1_bar_kJ_mol": {"100 °C": 29.5, "200 °C": 47.7, "300 °C": 65.4, "400 °C": 82.8}, "paths": [{"whole_spin": "singlet", "tries": 192, "path": "The lowest found, which DFT didn't confirm whole, so it has no rate. A lower one may exist.", "stages": [{"saddle_between": "the reactants' complex and an intermediate with both the old and the new bonds, by descents in DFT", "imaginary_mode_cm-1": "138i", "enthalpy_over_the_free_reactants_at_298_K_kJ_mol": {"ωB97M-V": -39.8, "PW6B95-D3(BJ)": -36.7, "PBE0-D3(BJ)": -35.3, "r²SCAN-D4": -29.6, "range": "10.2 kJ/mol, 29% of their mean size", "signs": "agree"}, "of_which_zero_point_kJ_mol": 7.9, "entropy_at_298_K_J_mol_K": -171.1, "parting": ["N–N 1.44 Å, order 0.97"], "forming": ["Mo–N 2.22 Å, order 0.40", "Mo–N 2.53 Å, order 0.20"], "charge_on_the_first_reactants_atoms_e": -0.34, "spin_on_them": -0.03, "structure_Å": "Mo 0.00 0.00 0.00; Cl 2.11 -0.89 -0.20; Cl -1.19 -1.61 0.98; Cl -0.58 -0.44 -2.17; Cl -1.32 1.88 0.16; N 0.88 0.83 1.86; H 0.31 1.28 2.57; H 1.59 0.24 2.29; N 1.50 1.79 0.97; H 1.08 2.70 1.11; H 2.51 1.81 1.11"}, {"no_saddle_in_DFT": "The potential has one between an intermediate with both the old and the new bonds and the product. DFT converged one from it, but its descents didn't reach those minima.", "electronic_energy_of_the_potentials_saddle_over_the_free_reactants_kJ_mol": {"ωB97M-V": 86.0, "PW6B95-D3(BJ)": 62.6, "PBE0-D3(BJ)": 62.9, "r²SCAN-D4": 23.6, "range": "62.4 kJ/mol, 106% of their mean size", "signs": "agree"}}]}, {"whole_spin": "triplet", "tries": 192, "path": "The lowest found. A lower one may exist.", "stages": [{"no_barrier": "On the potential the free reactants can fall together into an intermediate with both the old and the new bonds with no barrier. ωB97X-D3(BJ) single points at 20 places on that approach, from -14 to -127 kJ/mol over those molecules in their lowest spins, show none over 4 kJ/mol, though one between two of them wouldn't show, and that functional and basis tend to bind more than ωB97M-V does."}, {"saddle_between": "an intermediate with both the old and the new bonds and the product, by descents in DFT", "imaginary_mode_cm-1": "1016i", "enthalpy_over_the_free_reactants_at_298_K_kJ_mol": {"ωB97M-V": 63.8, "PW6B95-D3(BJ)": 44.5, "PBE0-D3(BJ)": 43.8, "r²SCAN-D4": 1.8, "CCSD(T)": 40.2, "range": "62.0 kJ/mol, 160% of their mean size", "signs": "too near zero to tell"}, "of_which_zero_point_kJ_mol": -1.4, "entropy_at_298_K_J_mol_K": -174.0, "parting": ["N–N 1.91 Å, order 0.51"], "forming": ["Mo–N 2.19 Å, order 0.56", "Mo–N 2.01 Å, order 0.88"], "charge_on_the_first_reactants_atoms_e": -0.21, "spin_on_them": 1.45, "structure_Å": "Mo 0.00 0.00 0.00; Cl 2.10 0.30 0.90; Cl -0.98 0.77 1.91; Cl -1.94 -1.09 -0.61; Cl -0.19 1.87 -1.21; N 0.97 -0.90 -1.75; H 0.46 -1.44 -2.44; H 1.97 -0.92 -1.88; N 0.70 -1.88 -0.13; H 0.14 -2.65 -0.47; H 1.65 -2.13 0.10"}], "lowest_complexes_found": [{"what": "the reactants' complex", "enthalpy_over_the_free_reactants_at_298_K_kJ_mol": {"ωB97M-V": -118.4, "PW6B95-D3(BJ)": -110.6, "PBE0-D3(BJ)": -116.5, "r²SCAN-D4": -116.3, "range": "7.8 kJ/mol, 7% of their mean size", "signs": "agree"}, "entropy_at_298_K_J_mol_K": -157.4, "parting": ["N–N 1.45 Å, order 1.03"], "forming": ["Mo–N 3.22 Å, order 0.03", "Mo–N 2.25 Å, order 0.47"], "charge_on_the_first_reactants_atoms_e": -0.21, "spin_on_them": 1.97}, {"what": "an intermediate with both the old and the new bonds", "enthalpy_over_the_free_reactants_at_298_K_kJ_mol": {"ωB97M-V": -112.1, "PW6B95-D3(BJ)": -102.4, "PBE0-D3(BJ)": -105.2, "r²SCAN-D4": -101.6, "range": "10.5 kJ/mol, 10% of their mean size", "signs": "agree"}, "entropy_at_298_K_J_mol_K": -174.3, "parting": ["N–N 1.43 Å, order 1.01"], "forming": ["Mo–N 2.15 Å, order 0.48", "Mo–N 2.15 Å, order 0.48"], "charge_on_the_first_reactants_atoms_e": -0.49, "spin_on_them": 1.97}]}], "rates": {"whole_spin": "triplet", "°C": [100, 200, 300, 400], "log10_rate_constant_cm3_per_molecule_and_s": {"ωB97M-V": [-24.1, -22.0, -20.6, -19.6], "PW6B95-D3(BJ)": [-21.4, -19.9, -18.9, -18.1], "PBE0-D3(BJ)": [-21.3, -19.8, -18.8, -18.1], "r²SCAN-D4": [-15.5, -15.3, -15.0, -14.8], "CCSD(T)": [-20.8, -19.4, -18.5, -17.8], "range": [8.6, 6.7, 5.6, 4.8]}, "ωB97M-V_log10_chance_per_collision": [-14.7, -12.7, -11.4, -10.3], "ωB97M-V_limited_at_300_°C_by": "a saddle", "ωB97M-V_tunnelling_factor_at_the_highest_saddle": [2.1, 1.5, 1.3, 1.2]}, "doubts": ["A single product has to lose its energy in collisions, so at a reactor's low pressure the rate can be far lower, or the product may fall apart in another way.", "Some of these results are doubtful; see the notes after them."], "notes_on_the_results": {"doubts": ["The singlet saddle mixes spins (⟨S²⟩ is 1.00 in ωB97M-V, for 0), so one determinant describes it poorly, and nothing was projected out.", "The rate is the triplet path's, which the products in their lowest spins can reach only by a change of spin. That crossing wasn't calculated, and can make it far slower, unless they can first form in that spin at little cost.", "The product's values are for its lowest isomer, whose new ligands are 179° apart. The path may end in a higher isomer that has them side by side, and no way between the two was sought."]}, "run_times": ["search over shapes, conformers and spins, with the learned potential OrbMol-v2, 3 runs (5 to 11 atoms): 16 to 47 s each on 4 vCPUs (AMD EPYC).", "ωB97X-D3(BJ) relaxations and vibrations, and single points in four functionals, in PySCF (5 atoms): 1,090 s on 16 vCPUs (AMD EPYC).", "ωB97X-D3(BJ) relaxations and vibrations, and single points in four functionals, in PySCF (6 atoms): 35 s on 4 vCPUs (AMD EPYC).", "ωB97X-D3(BJ) relaxations and vibrations, and single points in four functionals, in PySCF (11 atoms): 1,031 s on 8 vCPUs (AMD EPYC).", "search for a reaction's path, with the learned potential OrbMol-v2, 4 runs (11 atoms): 140 to 328 s each on 16 vCPUs (AMD EPYC, Intel Xeon).", "ωB97X-D3(BJ) single points along a path, and a saddle search from its top, in PySCF (11 atoms): 9,089 s on 8 vCPUs (AMD EPYC).", "ωB97X-D3(BJ) saddle search and vibrations, and single points in four functionals, in PySCF, 2 runs (11 atoms): 5,772 to 14,105 s each on 8 vCPUs (AMD EPYC).", "ωB97X-D3(BJ) single points along a path, in PySCF (11 atoms): 4,901 s on 8 vCPUs (AMD EPYC).", "ωB97X-D3(BJ) relaxation of a complex, its vibrations, and single points in four functionals, in PySCF, 2 runs (11 atoms): 1,385 to 1,834 s each on 8 vCPUs (AMD EPYC).", "CCSD(T) in a triple-zeta basis, and MP2 in that and a quadruple-zeta one, in PySCF (11 atoms): 8,900 s on 32 vCPUs (AMD EPYC).", "CCSD(T) in a triple-zeta basis, and MP2 in that and a quadruple-zeta one, in PySCF, 2 runs (5 to 11 atoms): 1,144 to 2,750 s each on 16 vCPUs (AMD EPYC, Intel Xeon).", "CCSD(T) in a triple-zeta basis, and MP2 in that and a quadruple-zeta one, in PySCF (6 atoms): 22 s on 4 vCPUs (AMD EPYC)."]}